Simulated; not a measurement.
{"material": "amorphous Al₆₈Si₃₂ oxide", "family": "silicate, aluminate and oxynitride glasses", "design": {"Al": 68, "Mg": 0, "Sr": 0, "La": 0, "Y": 0, "Sc": 0, "Ta": 0, "Ti": 0, "nitrogen": 0}, "nominal_atomic_percent": {"Al": 25.56, "Si": 12.03, "O": 62.41}, "method": "One small cell of this glass, which a learned potential quenched from the melt. r²SCAN in the DFT code relaxed the atoms without spin, in a cell whose volume the potential had set, and HSE06 was run on the result. A gap lies between a cell's highest filled and lowest empty levels at Γ, so tail and defect states count. The formation energy is from the elements' crystals and O₂ and N₂ molecules, with no correction. The quench is many orders of magnitude faster than any real melt's, and the glass has no hydrogen or pores, so a deposited film may be denser or lighter. This composition may crystallise or unmix when it is really melted.", "check_against_measurements": "None of these values has been checked against measurements.", "atoms_in_the_cell": {"Al": 20, "O": 50, "Si": 10}, "shows_crystalline_order": false, "formation_energy_ev_per_atom": -3.03, "r2scan_gap_ev": 4.508, "hse06_gap_ev": 5.629, "relaxation": {"converged": true, "steps": 5, "energy_change_ev": -0.065, "largest_force_left_ev_per_angstrom": 0.049}, "structure_from_the_learned_potential": {"cubic_cell_side_angstrom": 10.033, "positions_angstrom": {"Al": [[6.485, 4.636, 5.156], [4.159, 9.364, 5.394], [8.863, 5.397, 3.87], [2.163, 7.81, 7.286], [3.961, 0.704, 7.74], [3.967, 7.581, 2.219], [6.566, 7.488, 3.875], [5.081, 0.636, 0.402], [5.787, 5.843, 0.128], [0.367, 0.136, 2.568], [6.785, 0.045, 5.693], [8.911, 2.002, 1.304], [3.879, 8.041, 9.382], [5.683, 3.133, 2.269], [3.873, 6.336, 4.929], [0.026, 9.5, 5.545], [8.831, 8.121, 7.394], [1.474, 7.46, 3.74], [1.255, 7.033, 0.551], [9.39, 3.031, 8.914]], "O": [[0.415, 2.762, 7.647], [4.45, 6.933, 0.638], [4.092, 9.758, 9.294], [0.564, 5.881, 4.254], [5.092, 5.503, 5.988], [3.765, 0.566, 4.232], [0.142, 3.001, 0.554], [2.967, 6.309, 6.673], [0.399, 8.907, 3.868], [7.213, 6.68, 0.446], [7.41, 2.51, 2.193], [5.33, 0.419, 6.621], [2.168, 7.409, 2.097], [5.781, 3.798, 3.824], [8.344, 9.247, 6.052], [2.988, 5.223, 3.982], [8.357, 1.717, 9.549], [3.006, 7.917, 4.578], [4.637, 1.674, 1.914], [1.277, 3.796, 2.698], [7.349, 1.33, 4.686], [2.002, 0.628, 2.224], [8.781, 5.582, 2.187], [4.256, 9.31, 1.912], [4.685, 7.277, 8.09], [3.799, 4.572, 8.503], [6.683, 0.01, 0.387], [9.489, 1.606, 3.073], [8.621, 9.128, 8.755], [2.817, 1.895, 7.169], [0.508, 8.188, 6.711], [1.353, 5.338, 0.43], [7.705, 7.974, 2.667], [4.988, 6.805, 3.425], [2.781, 3.206, 0.53], [1.496, 3.476, 5.364], [4.743, 2.048, 9.223], [9.291, 0.205, 1.122], [5.859, 8.748, 4.906], [8.203, 6.553, 7.377], [7.288, 4.133, 6.599], [9.722, 7.644, 0.907], [7.414, 6.104, 4.605], [3.129, 9.237, 6.866], [0.712, 1.0, 5.723], [8.574, 3.74, 4.301], [8.442, 4.433, 8.943], [5.244, 4.157, 0.761], [6.043, 5.361, 8.45], [2.122, 7.714, 9.137]], "Si": [[3.546, 0.577, 2.667], [1.403, 2.251, 6.492], [7.576, 5.14, 7.808], [1.602, 4.479, 4.135], [4.454, 5.765, 7.531], [1.425, 3.904, 1.082], [8.143, 2.312, 3.746], [8.179, 0.082, 9.886], [8.357, 6.997, 1.513], [4.107, 3.478, 9.674]]}}, "structure_relaxed_by_dft": {"cubic_cell_side_angstrom": 10.033, "positions_angstrom": {"Al": [[6.489, 4.625, 5.172], [4.15, 9.381, 5.416], [8.862, 5.384, 3.878], [2.15, 7.805, 7.275], [3.96, 0.723, 7.743], [3.97, 7.581, 2.228], [6.566, 7.48, 3.881], [5.077, 0.637, 0.41], [5.779, 5.85, 0.122], [0.379, 0.149, 2.573], [6.769, 0.049, 5.681], [8.917, 2.02, 1.301], [3.889, 8.043, 9.364], [5.685, 3.149, 2.279], [3.864, 6.317, 4.936], [0.017, 9.493, 5.551], [8.805, 8.112, 7.395], [1.48, 7.459, 3.738], [1.255, 7.044, 0.537], [9.389, 3.034, 8.893]], "O": [[0.396, 2.755, 7.618], [4.443, 6.953, 0.638], [4.095, 9.764, 9.294], [0.575, 5.873, 4.238], [5.1, 5.511, 5.989], [3.761, 0.579, 4.246], [0.142, 3.016, 0.539], [2.981, 6.314, 6.673], [0.398, 8.906, 3.867], [7.207, 6.674, 0.457], [7.426, 2.534, 2.198], [5.323, 0.431, 6.616], [2.164, 7.423, 2.091], [5.772, 3.804, 3.833], [8.33, 9.251, 6.057], [3.003, 5.202, 3.966], [8.348, 1.725, 9.554], [3.0, 7.904, 4.587], [4.633, 1.68, 1.92], [1.29, 3.804, 2.68], [7.357, 1.321, 4.662], [2.014, 0.625, 2.221], [8.78, 5.555, 2.192], [4.263, 9.314, 1.92], [4.718, 7.274, 8.093], [3.777, 4.584, 8.512], [6.684, 0.011, 0.398], [9.511, 1.633, 3.06], [8.618, 9.139, 8.754], [2.818, 1.902, 7.152], [0.489, 8.178, 6.713], [1.343, 5.348, 0.417], [7.718, 7.952, 2.678], [4.988, 6.796, 3.428], [2.773, 3.209, 0.515], [1.498, 3.456, 5.338], [4.747, 2.057, 9.224], [9.289, 0.216, 1.131], [5.844, 8.742, 4.909], [8.173, 6.55, 7.391], [7.303, 4.111, 6.604], [9.709, 7.624, 0.905], [7.414, 6.092, 4.609], [3.124, 9.235, 6.882], [0.718, 0.983, 5.717], [8.592, 3.731, 4.329], [8.456, 4.447, 8.957], [5.236, 4.165, 0.77], [6.033, 5.332, 8.452], [2.131, 7.72, 9.126]], "Si": [[3.561, 0.572, 2.683], [1.399, 2.245, 6.475], [7.569, 5.122, 7.818], [1.616, 4.47, 4.121], [4.462, 5.766, 7.531], [1.419, 3.918, 1.067], [8.166, 2.314, 3.748], [8.185, 0.092, 9.89], [8.358, 6.97, 1.527], [4.103, 3.484, 9.667]]}}, "run_times": ["a learned potential's quench at 7 K/ps in LAMMPS, 4 melts to a run, 4 runs (399 atoms): 4,864 to 4,922 s each on 4 vCPUs (Intel Xeon).", "a learned potential's quench of 6 small cells in LAMMPS (80 atoms): 203 s on 4 vCPUs (Intel Xeon).", "r²SCAN relaxation, 6 runs (77 to 80 atoms): 11 to 31 s each on 16 vCPUs (AMD EPYC, Intel Xeon).", "r²SCAN single point, 6 runs (77 to 80 atoms): 5 to 6 s each on 16 vCPUs (AMD EPYC, Intel Xeon).", "HSE06 single point, 6 runs (77 to 80 atoms): 12 to 19 s each on 16 vCPUs (AMD EPYC)."]}